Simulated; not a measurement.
{"formula": "LaRhGa2", "space_group": "Cmcm", "property": "orbital make-up of the electronic states", "method": {"name": "r²SCAN, with Löwdin's projections of the states", "program": "our DFT code", "known_error": "In our tests on 61 crystals, our DFT code and VASP agreed within 0.05 eV on a centre and 1 point on a share nine times in ten, but another choice of orbitals often changes a share by 10 to 60% of itself, and typically moves a centre by 0.1 eV, or by 0.3 for an early metal's d and 0.7 for a metal's p."}, "notes": ["Our DFT code projects the states on free atoms' orbitals, made orthogonal by Löwdin's method, and our own script averages over energy, so counts and shares are approximate.", "A shell's centre is the mean energy of the middle 80% of its filled states, over all its element's atoms, and its marks are the means around their 10% and 90% points. Its count includes its share of the bonds, so a formally empty shell has one too.", "Energies are from the Fermi level, and states are counted down to −12 eV, or −17 for La 5d, Ga 4s and Ga 4p. A shell may have gaps between its marks, so its centre is a mean and needn't be a level. Weight in a distant band can pull a mark far out, and the centre too.", "Densities of states are of both spins, and are converged to about 5%, except beside narrow peaks and in dips. Those at the Fermi level are averaged over about 0.1 eV, so beside a steep edge they take in its tail.", "The rest of the states lies in shells that aren't named, such as most elements' outer s, or in no orbital, as between the atoms. Most metals' empty p shells aren't projected on, so their neighbours' counts and shares take in part of that weight.", "The d shell of La is wide enough to take in part of the neighbours' states, so its weight in the filled states and at the Fermi level can be too high.", "The f shell of La is empty in the free atom, so its count is mixed in from other states, and its weight in the filled states and at the Fermi level depends much on the projection."], "structure": {"cell": {"a": 4.255, "b": 10.371, "c": 7.281}, "sites": [["La", "4c", 0, 0.0621, 0.25], ["Rh", "4c", 0, 0.7923, 0.25], ["Ga", "8f", 0, 0.3404, 0.0544]], "relaxed_in": "r²SCAN", "starting_structure": "a guess, made by putting other elements into another crystal's structure, and relaxing or resizing it with learned potentials"}, "values": {"filled_shells": {"La 5d": {"electrons_per_atom": 2.1, "centre_eV": -2.83, "lower_mark_eV": -6.9, "upper_mark_eV": -0.5}, "La 4f": {"electrons_per_atom": 0.2, "centre_eV": -1.84, "lower_mark_eV": -4.3, "upper_mark_eV": -0.4}, "Rh 4d": {"electrons_per_atom": 8.3, "centre_eV": -2.75, "lower_mark_eV": -4.4, "upper_mark_eV": -1.4}, "Ga 4s": {"electrons_per_atom": 1.1, "centre_eV": -6.68, "lower_mark_eV": -8.6, "upper_mark_eV": -2.6}, "Ga 4p": {"electrons_per_atom": 2.0, "centre_eV": -2.87, "lower_mark_eV": -6.7, "upper_mark_eV": -0.6}}, "states_at_the_fermi_level_per_eV_per_atom": 0.51, "mean_states_per_eV_per_atom_in_ranges_from_the_fermi_level": {"−1.5 to 0 eV": 0.52, "−0.3 to 0 eV": 0.42, "0 to 0.3 eV": 0.66, "0 to 1.5 eV": 0.55}, "shares_at_the_fermi_level_percent": {"Ga 4p": 34, "La 5d": 33, "Rh 4d": 16, "Ga 4s": 6, "La 4f": 3, "the rest": 7}, "states_at_the_fermi_level_per_eV_per_atom_of_its_element": {"La 5d": 0.68, "La 4f": 0.071, "Rh 4d": 0.34, "Ga 4s": 0.062, "Ga 4p": 0.35}}, "ground_state": {"method": "r²SCAN", "program": "our DFT code", "energy_above_hull_meV_per_atom": 56, "magnetic_order": "none"}, "notes_on_the_results": {"notes": ["Within 1.5 eV of the Fermi level the density of states, per eV and atom and averaged over about 0.1 eV, is highest (0.93) at the upper end of that range. Within 1.5 eV of the Fermi level it is lowest (0.28) at +0.65 eV."]}, "run_times": {"this_property": ["Our DFT code, r²SCAN single point with density of states (8 atoms, 405 k-points, 2,601-point k-mesh for the density of states): 27 s on 16 vCPUs (AMD EPYC)."]}}